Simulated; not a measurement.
{"title": "Br dissolved in ε-TaN, between its sites and at its vacancies", "series": ["Br in conducting nitrides, at vacancies", "Br in conducting nitrides, between the sites", "Light impurities in ε-TaN, at N vacancies", "Light impurities in ε-TaN, at Ta vacancies", "Light impurities in ε-TaN, between the sites"], "method": "Plane-wave PAW DFT in VASP 6.6.1, in a neutral periodic cell of the ideal crystal, of fixed size, with no spin–orbit coupling. The supercells have no spin, though PBEsol tested the guest's main structures for a moment. The learned potentials PET-OMat-S 1.0 and PET-MAD-S 1.6 proposed structures and shaped the optimiser's steps, and give none of the values. r²SCAN relaxed them with quicker settings: a coarse 2×2×2 k-mesh, a smearing of 0.2 eV, a cutoff of 400 eV, and softer PAW datasets, some with fewer semicore shells. Those also gave the guest's force constants, by central differences with the host held still. Its final energies are single points at 500 eV, with the recommended or harder datasets, on a 6×6×5 mesh in the coarse mesh's density (Harris's energy), extrapolated from a smearing of 0.1 eV to none. For those each structure was given any symmetry that it had within 0.1 Å, and stretched to those datasets' lattice, which was relaxed at 800 eV. r²SCAN+rVV10, PBEsol and RPBE gave single points at those structures on the coarse mesh, stretched to each one's own lattice (for r²SCAN+rVV10 only to first order, by the pressure), and take r²SCAN's correction for the mesh and its force constants. Each relaxed its own gases and elements.", "search": "Each potential relaxed the guest from starts all over the crystal and within 2.8 Å of each vacancy, and shook the lowest forms. Forms with a neighbour of another element in the vacancy, and the guest at that neighbour's site, were also sought. r²SCAN screened the unlike low ones by single points, and relaxed the likeliest. A lower form can be missed, and the guest meets no other defect or guest. Twenty random cases were searched again, harder and from another seed but with the same potentials. They gave no lower interstitial, and one trap that was 0.04 eV lower. ", "definitions": "A solution energy is that of putting one guest atom in the crystal, in the lowest form found, and is positive where that costs energy. It's static unless it has the zero-point energies, of the guest and the gas alone. At a vacancy the guest may take the empty site or lie beside it, and the removed atom joins its own pure element (N₂ gas; body-centred cubic Ta), so those energies are lower in a crystal that is poor in that element, and the sites are not for one equilibrium. A binding energy is that gained when an interstitial guest meets a vacancy that is already there. A solubility is the guests per host atom in equilibrium with 1 bar of each named gas, for an ideal gas and guests that don't meet. Above about −2 it only says how far the guest's activity must fall for the solution to be dilute, and any compound that the guest forms with the host would cap it. Values at a temperature count the guest's own harmonic vibrations and its equivalent places, but not the host's vibrations, expansion, melting or changes of phase, which can be worth a decade or two. A relaxation volume is the defect's swelling of the crystal at a fixed shape: the rise in the cell's pressure times its volume, over the bulk modulus for an even scaling of the perfect crystal. A free crystal's can differ much where the crystal is anisotropic or its atoms shift under pressure, and a small one even in sign. The strain energy is roughly what the even swelling would release, and hasn't been taken off.", "known_errors": "We found no sound measurement for this sort of guest and host, so these values are unchecked. In tests, a still finer mesh moved solution and binding energies by up to 0.07 eV (6%) in eight cases, harder datasets at 600 eV by up to 0.04 eV (1%) in six, and a self-consistent density moved five solution energies by up to 0.03 eV (1%). Seventeen metals' vacancies were within 3% of a second program's. The fine mesh's own correction can be 0.6 eV (20 to 60%), so the other methods, which borrow it, aren't wholly independent. The cell's size wasn't tested. Relaxation volumes come from the coarse mesh, and were up to 12% off for five interstitials, and probably about 20% for copper's vacancy, though one doubtful test gave 50%.", "doubts": ["Some of these results are doubtful; see the notes after them."], "host": {"name": "ε-TaN", "structure": "the hexagonal ε phase", "space_group": "P-62m (189)", "r²SCAN lattice constants, Å": [5.209, 5.209, 2.912], "r²SCAN bulk modulus, under a uniform stretch with no relaxation, GPa": 334, "supercell": "96 sites, about 10 Å or more from their images", "formation energy, eV per atom": {"r²SCAN": -1.33, "r²SCAN+rVV10": -1.4, "PBEsol": -1.34, "RPBE": -0.98}, "r²SCAN mean Bader charges, e": {"Ta": 1.67, "N": -1.67}}, "forms": {"as an interstitial": {"solution energy, eV": {"from Br₂ gas": {"static": {"r²SCAN": 9.09, "r²SCAN+rVV10": 8.93, "PBEsol": 8.64, "RPBE": 9.05}, "with zero-point energies": {"r²SCAN": 9.13, "r²SCAN+rVV10": 8.97, "PBEsol": 8.68, "RPBE": 9.1}}, "from HBr, leaving H₂": {"static": {"r²SCAN": 9.63, "r²SCAN+rVV10": 9.46, "PBEsol": 9.17, "RPBE": 9.53}, "with zero-point energies": {"r²SCAN": 9.65, "r²SCAN+rVV10": 9.49, "PBEsol": 9.19, "RPBE": 9.56}}}, "agreement": "r²SCAN, r²SCAN+rVV10, PBEsol and RPBE put the static solution energy from Br₂ gas from 8.64 to 9.09 eV, a spread of 5% of r²SCAN's value.", "log₁₀ of the solubility in this form": {"under Br₂": {"100 °C": {"r²SCAN": -128.6, "r²SCAN+rVV10": -126.4, "PBEsol": -122.5, "RPBE": -128.1}, "400 °C": {"r²SCAN": -73.7, "r²SCAN+rVV10": -72.5, "PBEsol": -70.3, "RPBE": -73.4}, "800 °C": {"r²SCAN": -48.1, "r²SCAN+rVV10": -47.4, "PBEsol": -46.0, "RPBE": -48.0}}, "under HBr and H₂": {"100 °C": {"r²SCAN": -136.3, "r²SCAN+rVV10": -134.0, "PBEsol": -130.0, "RPBE": -135.0}, "400 °C": {"r²SCAN": -78.1, "r²SCAN+rVV10": -76.9, "PBEsol": -74.7, "RPBE": -77.4}, "800 °C": {"r²SCAN": -51.1, "r²SCAN+rVV10": -50.3, "PBEsol": -48.9, "RPBE": -50.6}}}, "r²SCAN's lowest form": {"form": "The guest is on a site of N, 0.29 Å from its centre. An atom of N (2.6 Å from the guest) lies off the sites, or shares one.", "guest's nearest atoms' distances, Å": {"Ta": [2.28, 2.46, 2.46, 2.47, 2.47], "N": [2.55, 2.78, 2.78, 2.92]}, "guest's Bader charge, e": -0.78, "guest's Bader volume, Å³": 16.1, "quanta of the guest's vibrations, meV": [32, 35, 44], "relaxation volume, Å³": 21.5, "strain energy of the fixed cell, eV": 0.44, "atoms around the guest (x y z from it, Å)": "Ta -2.28 0.00 0.01; Ta 0.94 1.66 1.56; Ta 0.94 -1.66 1.56; Ta 0.95 1.68 -1.54; Ta 0.95 -1.68 -1.54; N 2.11 0.00 -1.44; N -0.16 -2.78 0.01; N -0.16 2.78 0.01; N 0.29 0.00 2.91; N 0.22 0.00 -2.97; N 2.47 1.86 0.07; N 2.47 -1.86 0.07; Ta -1.76 0.00 2.93; Ta -1.79 0.00 -2.94; N -2.90 1.88 0.00; N -2.90 -1.88 0.00; Ta 3.47 0.00 0.05"}}, "at the N vacancy": {"solution energy, with the making of the vacancy, eV": {"from Br₂ gas": {"static": {"r²SCAN": 9.22, "r²SCAN+rVV10": 9.2, "PBEsol": 8.81, "RPBE": 8.68}, "with zero-point energies": {"r²SCAN": 9.27, "r²SCAN+rVV10": 9.25, "PBEsol": 8.85, "RPBE": 8.73}}, "from HBr, leaving H₂": {"static": {"r²SCAN": 9.76, "r²SCAN+rVV10": 9.73, "PBEsol": 9.34, "RPBE": 9.16}, "with zero-point energies": {"r²SCAN": 9.79, "r²SCAN+rVV10": 9.76, "PBEsol": 9.36, "RPBE": 9.19}}}, "binding energy, eV": {"static": {"r²SCAN": 3.59, "r²SCAN+rVV10": 3.62, "PBEsol": 3.46, "RPBE": 3.24}, "with zero-point energies": {"r²SCAN": 3.59, "r²SCAN+rVV10": 3.62, "PBEsol": 3.46, "RPBE": 3.24}}, "log₁₀ of the vacancies per host atom that would trap half of the guests": {"100 °C": {"r²SCAN": -48.5, "r²SCAN+rVV10": -48.8, "PBEsol": -46.7, "RPBE": -43.7}, "400 °C": {"r²SCAN": -26.8, "r²SCAN+rVV10": -27.0, "PBEsol": -25.9, "RPBE": -24.2}, "800 °C": {"r²SCAN": -16.8, "r²SCAN+rVV10": -17.0, "PBEsol": -16.2, "RPBE": -15.2}}, "in r²SCAN": {"form": "The guest is on a site of N, 0.2 Å from its centre.", "guest's nearest atoms' distances, Å": {"Ta": [2.3, 2.43, 2.43, 2.43, 2.43], "N": [2.79, 2.79, 2.91, 2.91, 2.96, 2.96]}, "guest's Bader charge, e": -0.85, "guest's Bader volume, Å³": 16.2, "quanta of the guest's vibrations, meV": [34, 37, 41], "relaxation volume, Å³": 15.9, "strain energy of the fixed cell, eV": 0.24, "atoms around the guest (x y z from it, Å)": "Ta 1.15 -1.99 0.00; Ta -1.86 -0.10 -1.56; Ta 1.02 1.56 -1.56; Ta -1.86 -0.10 1.56; Ta 1.02 1.56 1.56; N -2.28 -1.61 0.00; N 2.53 1.17 0.00; N -0.10 0.18 -2.91; N -0.10 0.18 2.91; N -2.73 1.14 0.00; N 0.38 2.94 0.00; Ta -1.68 2.91 0.00; Ta 0.93 -1.60 -2.92; Ta 0.93 -1.60 2.92"}}}, "notes_on_the_results": {"doubts": ["The fixed cell holds 0.44 eV of strain with the lowest interstitial, and in a larger one its energy would probably be lower by half of that or more."]}, "run_times": ["a perfect crystal, relaxed in r²SCAN in VASP, 3 runs (1 to 6 atoms): 60 to 465 s each on 32 vCPUs (AMD EPYC).", "a perfect crystal, relaxed in PBEsol in VASP, 2 runs (1 to 6 atoms): 65 to 263 s each on 32 vCPUs (Intel Xeon).", "a perfect crystal, relaxed in RPBE in VASP, 2 runs (1 to 6 atoms): 53 to 246 s each on 32 vCPUs (AMD EPYC).", "a perfect crystal, relaxed in r²SCAN+rVV10 in VASP, 2 runs (1 to 6 atoms): 73 to 305 s each on 32 vCPUs (AMD EPYC).", "a reference gas, relaxed in r²SCAN in VASP, with its vibrations, 4 runs (2 atoms): 171 to 351 s each on 16 vCPUs (AMD EPYC).", "a reference gas, relaxed in PBEsol in VASP, with its vibrations, 4 runs (2 atoms): 78 to 195 s each on 16 vCPUs (AMD EPYC).", "a reference gas, relaxed in RPBE in VASP, with its vibrations, 4 runs (2 atoms): 80 to 185 s each on 16 vCPUs (AMD EPYC).", "a reference gas, relaxed in r²SCAN+rVV10 in VASP, with its vibrations, 4 runs (2 atoms): 389 to 1,448 s each on 16 vCPUs (AMD EPYC).", "single points in r²SCAN and r²SCAN+rVV10 in VASP, with Bader charges by critic2, and r²SCAN's levels on the fine mesh, 10 runs (95 to 97 atoms): 1,438 to 11,015 s each on 32 vCPUs (AMD EPYC, Intel Xeon).", "a PBEsol single point in VASP, on the coarse mesh, 10 runs (95 to 97 atoms): 300 to 517 s each on 16 vCPUs (AMD EPYC, Intel Xeon).", "a RPBE single point in VASP, on the coarse mesh, 10 runs (95 to 97 atoms): 399 to 625 s each on 16 vCPUs (AMD EPYC, Intel Xeon).", "a search for forms and paths with the learned potential PET-OMat-S 1.0, which only proposes structures (97 atoms): 3,501 s on 8 vCPUs (AMD EPYC).", "a search for forms and paths with the learned potential PET-MAD-S 1.6, which only proposes structures (97 atoms): 3,185 s on 8 vCPUs (AMD EPYC).", "the choice of the next runs, with any further paths from the learned potential PET-OMat-S 1.0, 9 runs: 3 to 136 s each on 4 vCPUs (AMD EPYC, Intel Xeon).", "a r²SCAN single point in VASP, to screen a proposed structure, 90 runs (95 to 97 atoms): 301 to 855 s each on 16 vCPUs (AMD EPYC, Intel Xeon).", "a r²SCAN relaxation in VASP, with the guest's force constants, 4 runs (96 to 97 atoms): 1,354 to 2,346 s each on 32 vCPUs (AMD EPYC).", "a r²SCAN search for a saddle in VASP, with the guest's force constants and a descent to its ends, 8 runs (97 atoms): 886 to 6,752 s each on 32 vCPUs (AMD EPYC, Intel Xeon).", "a r²SCAN search for a saddle in VASP, from an elastic band, with the guest's force constants and a descent to its ends (97 atoms): 7,471 s on 32 vCPUs (AMD EPYC).", "PBEsol single points in VASP, with and without spin, 4 runs (96 to 97 atoms): 830 to 1,257 s each on 16 vCPUs (AMD EPYC, Intel Xeon).", "a search for single sites' forms with the learned potential PET-MAD-S 1.6, which only proposes structures, 2 runs (95 atoms): 555 to 1,180 s each on 4 vCPUs (AMD EPYC).", "a search for single sites' forms with the learned potential PET-OMat-S 1.0, which only proposes structures, 2 runs (95 atoms): 402 to 789 s each on 4 vCPUs (AMD EPYC, Intel Xeon).", "a r²SCAN relaxation in VASP, 2 runs (95 atoms): 585 to 725 s each on 32 vCPUs (AMD EPYC, Intel Xeon).", "a search for the guest's forms at a vacancy with the learned potential PET-OMat-S 1.0, which only proposes structures, 4 runs (96 atoms): 158 to 311 s each on 8 vCPUs (AMD EPYC).", "a search for the guest's forms at a vacancy with the learned potential PET-MAD-S 1.6, which only proposes structures, 2 runs (96 atoms): 248 to 272 s each on 8 vCPUs (AMD EPYC, Intel Xeon)."]}